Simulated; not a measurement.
{"series": "Diffusion of F in place of N, with one N vacancy, along grain boundaries of TaN (WC type)", "what_changes": "the boundary", "about": "These values are gathered from the members' own records, and the series may have further members that aren't given here. A pair of members is compared in the methods that have both. The methods disagree on it if two put it in opposite orders, each by more than any stated margin, and it's otherwise too close to tell if one is within that margin. Signs are counted likewise. A percentage is null where the mean size is within the margin. Agreement between methods doesn't show that they're right.", "quantities": [{"quantity": "migration barrier in the easiest direction, in eV", "methods_and_checks": ["r²SCAN forms and saddles in the DFT code, from a learned potential's search, with the other methods as single points on those structures, scaled to their own lattices. They're at 0 K, with one defect in a small periodic cell. Each migration barrier counts from the lowest state in its own cell, so a boundary that binds the mover can have a higher one than the crystal and still carry more. A migration barrier leaves out the cost of forming the defect. No antisites were sought. Too few measurements could be compared to pass or fail our migration barriers in conducting compounds. The mean error of r²SCAN was 1.56 eV for 3 loosely measured activation energies of guests in films of TiN (205% of their size, with all of ours too high). Such measurements disagree widely, and a film may have open gaps between its grains."], "members": [{"member": "(10-12) twin boundary", "r²SCAN": 3.35, "PBEsol": 3.17, "RPBE": 3.09}, {"member": "(10-11) twin boundary", "r²SCAN": 2.69, "PBEsol": 2.49, "RPBE": 2.37}, {"member": "Σ7 (21-30) twin boundary", "r²SCAN": 3.92, "PBEsol": 3.79, "RPBE": 3.57}, {"member": "(11-21) twin boundary", "note": "For F in place of N, with one N vacancy, at the boundary: at its highest point in either direction the two sides have sheared by 0.5 Å, which one defect couldn't do to a wide boundary, so that barrier may depend on the cell's width.", "r²SCAN": 3.58, "PBEsol": 3.28, "RPBE": 2.86}, {"member": "(11-22) twin boundary", "r²SCAN": 2.84, "PBEsol": 2.62, "RPBE": 2.53}], "agreement": {"margin": 0.05, "all methods": {"on_each_member's_sign": {"agree": 5, "disagree": 0}, "on_each_pair's_order": {"agree": 9, "disagree": 1}}, "PBEsol against r²SCAN": {"on_each_member's_sign": {"agree": 5, "disagree": 0}, "on_each_pair's_order": {"agree": 10, "disagree": 0}, "mean_difference": -0.206, "mean_absolute_difference_as_percent_of_the_mean_size": 6.3, "mean_absolute_difference_in_changes_between_members_as_percent_of_their_mean_size": 11.9}, "RPBE against r²SCAN": {"on_each_member's_sign": {"agree": 5, "disagree": 0}, "on_each_pair's_order": {"agree": 9, "disagree": 1}, "mean_difference": -0.392, "mean_absolute_difference_as_percent_of_the_mean_size": 12.0, "mean_absolute_difference_in_changes_between_members_as_percent_of_their_mean_size": 30.0}}}, {"quantity": "segregation energy of the lowest state, in eV (negative where it's bound)", "methods_and_checks": ["r²SCAN forms and saddles in the DFT code, from a learned potential's search, with the other methods as single points on those structures, scaled to their own lattices. They're at 0 K, with one defect in a small periodic cell. Each migration barrier counts from the lowest state in its own cell, so a boundary that binds the mover can have a higher one than the crystal and still carry more. A migration barrier leaves out the cost of forming the defect. No antisites were sought. Too few measurements could be compared to pass or fail our migration barriers in conducting compounds. The mean error of r²SCAN was 1.56 eV for 3 loosely measured activation energies of guests in films of TiN (205% of their size, with all of ours too high). Such measurements disagree widely, and a film may have open gaps between its grains. The perfect crystal's energy, from which a segregation energy counts, is corrected to a cell of 432 sites, by r²SCAN's change there, in every method. "], "members": [{"member": "(10-12) twin boundary", "r²SCAN": -5.07, "PBEsol": -4.81, "RPBE": -4.74}, {"member": "(10-11) twin boundary", "r²SCAN": -3.14, "PBEsol": -3.12, "RPBE": -2.86}, {"member": "Σ7 (21-30) twin boundary", "r²SCAN": -6.45, "PBEsol": -6.16, "RPBE": -5.92}, {"member": "(11-21) twin boundary", "note": "For F in place of N, with one N vacancy, at the boundary: at its highest point in either direction the two sides have sheared by 0.5 Å, which one defect couldn't do to a wide boundary, so that barrier may depend on the cell's width.", "r²SCAN": -3.92, "PBEsol": -3.91, "RPBE": -3.71}, {"member": "(11-22) twin boundary", "r²SCAN": -4.72, "PBEsol": -4.56, "RPBE": -4.45}], "agreement": {"margin": 0.05, "all methods": {"on_each_member's_sign": {"agree": 5, "disagree": 0}, "on_each_pair's_order": {"agree": 10, "disagree": 0}}, "PBEsol against r²SCAN": {"on_each_member's_sign": {"agree": 5, "disagree": 0}, "on_each_pair's_order": {"agree": 10, "disagree": 0}, "mean_difference": 0.148, "mean_absolute_difference_as_percent_of_the_mean_size": 3.2, "mean_absolute_difference_in_changes_between_members_as_percent_of_their_mean_size": 10.3}, "RPBE against r²SCAN": {"on_each_member's_sign": {"agree": 5, "disagree": 0}, "on_each_pair's_order": {"agree": 10, "disagree": 0}, "mean_difference": 0.324, "mean_absolute_difference_as_percent_of_the_mean_size": 7.0, "mean_absolute_difference_in_changes_between_members_as_percent_of_their_mean_size": 9.0}}}, {"quantity": "migration barrier in the easiest direction less the perfect crystal's, in eV", "methods_and_checks": ["r²SCAN forms and saddles in the DFT code, from a learned potential's search, with the other methods as single points on those structures, scaled to their own lattices. They're at 0 K, with one defect in a small periodic cell. Each migration barrier counts from the lowest state in its own cell, so a boundary that binds the mover can have a higher one than the crystal and still carry more. A migration barrier leaves out the cost of forming the defect. No antisites were sought. Too few measurements could be compared to pass or fail our migration barriers in conducting compounds. The mean error of r²SCAN was 1.56 eV for 3 loosely measured activation energies of guests in films of TiN (205% of their size, with all of ours too high). Such measurements disagree widely, and a film may have open gaps between its grains."], "members": [{"member": "(10-12) twin boundary"}, {"member": "(10-11) twin boundary"}, {"member": "Σ7 (21-30) twin boundary"}, {"member": "(11-21) twin boundary", "note": "For F in place of N, with one N vacancy, at the boundary: at its highest point in either direction the two sides have sheared by 0.5 Å, which one defect couldn't do to a wide boundary, so that barrier may depend on the cell's width."}, {"member": "(11-22) twin boundary"}]}, {"quantity": "activation energy of that mover's dilute flux in the easiest direction less the perfect crystal's, in eV (with the segregation energy counted)", "methods_and_checks": ["r²SCAN forms and saddles in the DFT code, from a learned potential's search, with the other methods as single points on those structures, scaled to their own lattices. They're at 0 K, with one defect in a small periodic cell. Each migration barrier counts from the lowest state in its own cell, so a boundary that binds the mover can have a higher one than the crystal and still carry more. A migration barrier leaves out the cost of forming the defect. No antisites were sought. Too few measurements could be compared to pass or fail our migration barriers in conducting compounds. The mean error of r²SCAN was 1.56 eV for 3 loosely measured activation energies of guests in films of TiN (205% of their size, with all of ours too high). Such measurements disagree widely, and a film may have open gaps between its grains. The perfect crystal's energy, from which a segregation energy counts, is corrected to a cell of 432 sites, by r²SCAN's change there, in every method. "], "members": [{"member": "(10-12) twin boundary", "r²SCAN": -5.64, "PBEsol": -5.18, "RPBE": -5.07}, {"member": "(10-11) twin boundary", "r²SCAN": -4.36, "PBEsol": -4.16, "RPBE": -3.91}, {"member": "Σ7 (21-30) twin boundary", "r²SCAN": -6.44, "PBEsol": -5.9, "RPBE": -5.77}, {"member": "(11-21) twin boundary", "note": "For F in place of N, with one N vacancy, at the boundary: at its highest point in either direction the two sides have sheared by 0.5 Å, which one defect couldn't do to a wide boundary, so that barrier may depend on the cell's width.", "r²SCAN": -4.25, "PBEsol": -4.16, "RPBE": -4.28}, {"member": "(11-22) twin boundary", "r²SCAN": -5.8, "PBEsol": -5.47, "RPBE": -5.34}], "agreement": {"margin": 0.05, "all methods": {"on_each_member's_sign": {"agree": 5, "disagree": 0}, "on_each_pair's_order": {"agree": 9, "disagree": 1}}, "PBEsol against r²SCAN": {"on_each_member's_sign": {"agree": 5, "disagree": 0}, "on_each_pair's_order": {"agree": 9, "disagree": 0, "too_close_to_tell": 1}, "mean_difference": 0.324, "mean_absolute_difference_as_percent_of_the_mean_size": 6.1, "mean_absolute_difference_in_changes_between_members_as_percent_of_their_mean_size": 19.9}, "RPBE against r²SCAN": {"on_each_member's_sign": {"agree": 5, "disagree": 0}, "on_each_pair's_order": {"agree": 9, "disagree": 1}, "mean_difference": 0.424, "mean_absolute_difference_as_percent_of_the_mean_size": 8.2, "mean_absolute_difference_in_changes_between_members_as_percent_of_their_mean_size": 26.1}}}]}